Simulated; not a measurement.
{"series": "Adsorption of single atoms on Ru(0001), with a quarter layer of O in hcp hollows (2×2)", "what_changes": "the element", "about": "These values are gathered from the members' own records, and the series may have further members that aren't given here. A pair of members is compared in the methods that have both. The methods disagree on it if two put it in opposite orders, each by more than any stated margin, and it's otherwise too close to tell if one is within that margin. Signs are counted likewise. A percentage is null where the mean size is within the margin. Agreement between methods doesn't show that they're right.", "quantities": [{"quantity": "adsorption energy, in eV", "methods_and_checks": ["Plane-wave PAW DFT, with one adsorbate in a periodic slab's cell. A learned potential proposed the poses, r²SCAN+rVV10 relaxed the best, and the other functionals took its lowest structure, which they relaxed again on metals and left as it was elsewhere, so another form may be lower in them. Each value is for the lowest structure found in which the adsorbate stays whole, counted from the clean slab and the free adsorbate, and is negative for binding. A member that reacted in every start, or in effect in its lowest structure, is missing. Reactions weren't searched for and no barrier was calculated, so a member with no remark on a lower product may be only metastable too. Members can also differ in their cell, as each one's coverage shows, and unlike surfaces in their slab's thickness and in how fully they're ended."], "members": [{"member": "H", "note": "1.0 per nm²; H bonded to the surface's Ru at 1.87 Å; its class is unchecked against measurements", "r²SCAN+rVV10": -2.76, "rev-vdW-DF2": -2.78, "vdW-DF2": -2.5, "RPBE": -2.5}, {"member": "N", "note": "1.0 per nm²; N bonded to the surface's Ru at 1.87 Å; its class is unchecked against measurements", "r²SCAN+rVV10": -5.31, "rev-vdW-DF2": -5.65, "vdW-DF2": -5.07, "RPBE": -5.13}, {"member": "O", "note": "1.0 per nm²; O bonded to the surface's Ru at 1.97 Å, with 2 Ru–O bonds of the slab opened; its class is unchecked against measurements", "r²SCAN+rVV10": -5.4, "rev-vdW-DF2": -5.61, "vdW-DF2": -4.99, "RPBE": -4.93}, {"member": "F", "note": "1.0 per nm²; F bonded to the surface's Ru at 1.92 Å; its class is unchecked against measurements", "r²SCAN+rVV10": -4.08, "rev-vdW-DF2": -4.21, "vdW-DF2": -3.96, "RPBE": -3.73}, {"member": "S", "note": "1.0 per nm²; S bonded to the surface's Ru at 2.31 Å; its class is unchecked against measurements", "r²SCAN+rVV10": -5.43, "rev-vdW-DF2": -5.35, "vdW-DF2": -4.36, "RPBE": -4.75}, {"member": "Cl", "note": "1.0 per nm²; Cl bonded to the surface's Ru at 2.48 Å; its class is unchecked against measurements", "r²SCAN+rVV10": -3.59, "rev-vdW-DF2": -3.46, "vdW-DF2": -2.84, "RPBE": -2.88}, {"member": "Br", "note": "1.0 per nm²; Br bonded to the surface's Ru at 2.60 Å; its class is unchecked against measurements", "r²SCAN+rVV10": -3.33, "rev-vdW-DF2": -3.17, "vdW-DF2": -2.57, "RPBE": -2.55}], "agreement": {"margin": 0.05, "all methods": {"on_each_member's_sign": {"agree": 7, "disagree": 0}, "on_each_pair's_order": {"agree": 17, "disagree": 2, "too_close_to_tell": 2}}, "rev-vdW-DF2 against r²SCAN+rVV10": {"on_each_member's_sign": {"agree": 7, "disagree": 0}, "on_each_pair's_order": {"agree": 18, "disagree": 1, "too_close_to_tell": 2}, "mean_difference": -0.0471, "mean_absolute_difference_as_percent_of_the_mean_size": 3.6, "mean_absolute_difference_in_changes_between_members_as_percent_of_their_mean_size": 17.2}, "vdW-DF2 against r²SCAN+rVV10": {"on_each_member's_sign": {"agree": 7, "disagree": 0}, "on_each_pair's_order": {"agree": 18, "disagree": 2, "too_close_to_tell": 1}, "mean_difference": 0.516, "mean_absolute_difference_as_percent_of_the_mean_size": 12.1, "mean_absolute_difference_in_changes_between_members_as_percent_of_their_mean_size": 31.6}, "RPBE against r²SCAN+rVV10": {"on_each_member's_sign": {"agree": 7, "disagree": 0}, "on_each_pair's_order": {"agree": 17, "disagree": 2, "too_close_to_tell": 2}, "mean_difference": 0.49, "mean_absolute_difference_as_percent_of_the_mean_size": 11.5, "mean_absolute_difference_in_changes_between_members_as_percent_of_their_mean_size": 21.8}}}]}